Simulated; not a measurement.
{"material": "amorphous Si₅₁La₄₉ oxynitride with 9% N", "family": "silicate, aluminate and oxynitride glasses", "design": {"Al": 0, "Mg": 0, "Sr": 0, "La": 49, "Y": 0, "Sc": 0, "Ta": 0, "Ti": 0, "nitrogen": 9}, "nominal_atomic_percent": {"Si": 19.03, "La": 18.29, "O": 57.04, "N": 5.64}, "method": "One small cell of this glass, which a learned potential quenched from the melt. r²SCAN in the DFT code relaxed the atoms without spin, in a cell whose volume the potential had set, and HSE06 was run on the result. A gap lies between a cell's highest filled and lowest empty levels at Γ, so tail and defect states count. The formation energy is from the elements' crystals and O₂ and N₂ molecules, with no correction. The quench is many orders of magnitude faster than any real melt's, and the glass has no hydrogen or pores, so a deposited film may be denser or lighter. This composition may crystallise, unmix or lose nitrogen when it is really melted.", "check_against_measurements": "None of these values has been checked against measurements.", "atoms_in_the_cell": {"La": 14, "N": 4, "O": 45, "Si": 15}, "shows_crystalline_order": false, "formation_energy_ev_per_atom": -3.176, "r2scan_gap_ev": 4.011, "hse06_gap_ev": 5.188, "relaxation": {"converged": true, "steps": 8, "energy_change_ev": -0.131, "largest_force_left_ev_per_angstrom": 0.048}, "structure_from_the_learned_potential": {"cubic_cell_side_angstrom": 10.443, "positions_angstrom": {"La": [[1.511, 0.175, 4.129], [4.523, 2.755, 2.769], [8.316, 0.902, 2.609], [0.805, 5.118, 2.111], [2.437, 2.935, 8.883], [7.029, 7.374, 1.118], [10.036, 7.742, 6.32], [3.282, 6.867, 9.46], [8.373, 3.251, 9.658], [9.778, 3.339, 6.049], [4.167, 6.361, 3.413], [6.474, 9.104, 4.946], [10.116, 8.975, 10.114], [6.069, 0.003, 8.706]], "N": [[2.298, 9.123, 10.147], [8.513, 5.642, 5.677], [10.039, 6.866, 3.615], [0.975, 8.989, 2.242]], "O": [[5.649, 5.602, 6.007], [9.704, 0.884, 0.432], [6.383, 0.787, 6.316], [3.024, 4.571, 2.527], [1.685, 8.587, 5.765], [6.731, 8.258, 7.143], [8.431, 4.785, 3.064], [10.182, 6.496, 0.228], [7.238, 5.75, 8.041], [8.798, 8.794, 1.79], [4.235, 8.572, 5.171], [7.088, 2.77, 1.867], [3.835, 0.87, 9.05], [6.794, 1.805, 9.42], [7.335, 7.156, 3.778], [3.031, 7.327, 1.476], [5.789, 4.96, 2.561], [9.925, 4.729, 8.443], [0.212, 1.549, 2.732], [5.576, 2.836, 4.718], [0.303, 0.944, 5.912], [10.116, 3.396, 0.953], [1.427, 0.507, 8.305], [5.397, 8.281, 2.687], [4.031, 4.592, 8.048], [0.748, 7.092, 8.338], [3.395, 9.138, 7.738], [0.897, 4.17, 4.425], [3.398, 6.761, 6.847], [3.4, 4.7, 5.311], [9.532, 9.465, 4.196], [7.474, 5.095, 0.616], [5.89, 9.715, 0.63], [5.557, 7.271, 9.403], [1.851, 1.969, 0.549], [7.197, 3.482, 6.68], [9.715, 9.643, 7.714], [1.734, 5.102, 9.829], [8.127, 1.984, 4.742], [9.695, 1.933, 8.018], [2.789, 2.221, 4.363], [7.997, 7.997, 9.414], [3.49, 9.97, 2.062], [1.759, 3.221, 6.657], [5.845, 0.357, 3.071]], "Si": [[7.21, 4.365, 2.037], [3.16, 8.314, 6.324], [2.221, 3.536, 5.125], [10.44, 0.624, 7.452], [2.734, 10.152, 8.905], [5.136, 9.745, 2.041], [0.358, 1.907, 1.129], [7.153, 5.143, 6.527], [8.558, 6.127, 4.041], [9.961, 8.442, 2.954], [6.884, 7.302, 8.449], [4.157, 5.305, 6.635], [6.745, 2.21, 5.598], [2.405, 8.853, 1.384], [0.314, 5.814, 9.299]]}}, "structure_relaxed_by_dft": {"cubic_cell_side_angstrom": 10.443, "positions_angstrom": {"La": [[1.502, 0.177, 4.117], [4.535, 2.728, 2.735], [8.332, 0.914, 2.575], [0.811, 5.156, 2.084], [2.345, 2.947, 8.874], [7.017, 7.386, 1.115], [10.003, 7.763, 6.331], [3.276, 6.901, 9.458], [8.394, 3.307, 9.626], [9.794, 3.324, 5.993], [4.214, 6.315, 3.433], [6.469, 9.132, 4.938], [10.121, 8.99, 10.113], [6.054, 0.044, 8.691]], "N": [[2.284, 9.122, 10.187], [8.518, 5.658, 5.7], [9.973, 6.858, 3.592], [0.936, 8.971, 2.251]], "O": [[5.653, 5.579, 6.051], [9.739, 0.892, 0.454], [6.331, 0.824, 6.321], [3.056, 4.604, 2.539], [1.693, 8.565, 5.766], [6.859, 8.217, 7.082], [8.392, 4.718, 3.144], [10.198, 6.508, 0.206], [7.279, 5.731, 8.077], [8.763, 8.815, 1.796], [4.245, 8.61, 5.224], [7.092, 2.767, 1.819], [3.793, 0.89, 9.058], [6.87, 1.774, 9.414], [7.271, 7.108, 3.774], [3.005, 7.309, 1.509], [5.783, 4.951, 2.471], [10.01, 4.731, 8.402], [0.212, 1.582, 2.746], [5.618, 2.873, 4.669], [0.3, 0.913, 5.908], [10.131, 3.416, 0.934], [1.393, 0.45, 8.322], [5.381, 8.284, 2.699], [4.015, 4.573, 8.065], [0.753, 7.135, 8.343], [3.376, 9.102, 7.788], [0.928, 4.175, 4.418], [3.414, 6.754, 6.858], [3.413, 4.691, 5.325], [9.498, 9.448, 4.2], [7.582, 5.116, 0.654], [5.782, 9.682, 0.594], [5.565, 7.276, 9.326], [1.875, 1.999, 0.581], [7.223, 3.472, 6.689], [9.636, 9.674, 7.718], [1.759, 5.132, 9.831], [8.133, 1.94, 4.763], [9.762, 1.975, 8.022], [2.806, 2.228, 4.325], [8.002, 8.001, 9.419], [3.449, 9.957, 2.114], [1.765, 3.184, 6.631], [5.815, 0.362, 3.038]], "Si": [[7.236, 4.353, 2.033], [3.162, 8.307, 6.359], [2.241, 3.525, 5.116], [10.423, 0.621, 7.453], [2.715, 10.149, 8.936], [5.097, 9.737, 2.038], [0.374, 1.937, 1.142], [7.165, 5.135, 6.552], [8.514, 6.104, 4.056], [9.921, 8.435, 2.958], [6.917, 7.305, 8.425], [4.155, 5.283, 6.659], [6.745, 2.216, 5.585], [2.383, 8.834, 1.42], [0.343, 5.833, 9.28]]}}, "run_times": ["a learned potential's quench at 7 K/ps in LAMMPS, 4 melts to a run, 4 runs (399 to 402 atoms): 3,752 to 3,775 s each on 4 vCPUs (AMD EPYC).", "a learned potential's quench of 6 small cells in LAMMPS (78 atoms): 240 s on 4 vCPUs (AMD EPYC).", "r²SCAN relaxation, 6 runs (78 to 80 atoms): 29 to 71 s each on 16 vCPUs (AMD EPYC, Intel Xeon).", "r²SCAN single point, 6 runs (78 to 80 atoms): 7 to 15 s each on 16 vCPUs (AMD EPYC, Intel Xeon).", "HSE06 single point, 6 runs (78 to 80 atoms): 15 to 25 s each on 16 vCPUs (AMD EPYC, Intel Xeon)."]}